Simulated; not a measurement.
{"subject": "Segregation of Ta to the Σ7 (0001) twist boundary of Ru (hcp)", "series": ["Guests at the Σ7 (0001) twist boundary of Ru (hcp), in which the guest changes", "Ta at the grain boundaries of Ru (hcp), in which the boundary changes", "Ta at the Σ7 (0001) twist boundary of hcp metals, in which the host changes"], "method": "Plane-wave PAW r²SCAN, at a cutoff of 450 eV, with no spin–orbit coupling, zero-point energy or entropy. The periodic cell has 252 sites and one guest for every 1.33 nm² of the boundary, 12.4 Å from its images. Its size is fixed, and its second boundary, whose atoms are held, is 12.9 Å away. The learned potential PET-MAD proposed forms at the boundary from 21 starts. r²SCAN relaxed 6 of those forms, mostly the likeliest to be lowest. The perfect crystal, in a cell of 96 sites, was searched likewise. The starts had the guest both on sites and in holes, and an atom that it replaces goes to the perfect crystal. A guest beside a vacancy wasn't tried, and a large one may lie lower there. Relaxations ran to 0.015 eV/Å, looser than the program's default, on 4 k-points with a Gaussian smearing of 0.25 eV. Each energy is a single point on 20 k-points, at a smearing of 0.15 eV, with a search for lower electronic states, extrapolated to no smearing. In those the program solves a few k-points and interpolates to the rest, which isn't its default, and the search's trials take a coarser mesh. The other cells' meshes are about as dense. The other methods are such single points on r²SCAN's lowest structures, scaled to their own volume of Ru: PBEsol (360 eV, lengths × 0.9954) and RPBE (360 eV, lengths × 1.0116). Neighbours are an element's atoms up to 1.25 times as far as its nearest. A segregation energy is a form's energy less that of the guest's lowest form in the perfect crystal, so a negative one means that the boundary binds it. Whether the guest would dissolve or precipitate isn't tested.", "known_errors": "In our tests on 14 cases in metals, twice the area moved the lowest segregation energy by 0.04 eV on average (6% of the mean size, and at most 0.20 eV), and the change in the work of separation by 0.05 eV on average (5% of the mean size, and at most 0.39 eV). Harder searches on other potentials found a form over 0.05 eV lower, in the bulk or at the boundary, in none of 40 random cases, and on the faces in 1 of 40.", "lab_check": "This sort missed its lab check, of segregation energies in metals. Differences between guests' enthalpies in one metal were off by 0.43 eV, or 139% of their measured size. The median of three of our higher-energy boundaries stood for a polycrystal. Ours is the lowest site's energy at 0 K, while a measurement is made hot, and averages over many sites.", "clean_boundary": {"method": "r²SCAN", "crystal": "hcp", "sigma": 7, "disorientation_deg": 21.79, "energy_J_m2": 1.159, "excess_volume_A": 0.14, "work_of_separation_J_m2": 4.52, "roomiest_hole_radius_A": 1.98, "roomiest_hole_radius_in_the_bulk_A": 1.89, "repeat_in_coincidence_cells": 1, "found_by": "A search of 5,149 trials on interatomic potentials, ranked by the learned PET-MAD, varied the grains' slide, the boundary's number of atoms and its repeat, at the crystal's composition. r²SCAN relaxed the lowest candidates, and this is the lowest of those that ended soundly, or the simplest that ties with it. Another form lies within 3% of its energy."}, "in_the_perfect_crystal": [{"form": "in place of Ru", "r²SCAN": {"site_without_the_guest": {"neighbours": "12 Ru at a mean 2.67 Å", "Voronoi_volume_A3": 13.5}, "guest_to_neighbours_A": {"Ru": [2.68, 2.68, 2.68, 2.68, 2.68, 2.68, 2.74, 2.74, 2.74, 2.74, 2.74, 2.74]}, "guest_Voronoi_volume_A3": 14.0, "largest_move_of_the_host_A": 0.03, "guest_Bader_charge_e": 1.4}}], "at_the_boundary": [{"form": "in place of Ru, 1.2 Å from the plane", "such_places_per_nm2": 13.54, "r²SCAN": {"site_without_the_guest": {"neighbours": "12 Ru at a mean 2.71 Å", "Voronoi_volume_A3": 14.0}, "guest_to_neighbours_A": {"Ru": [2.6, 2.69, 2.69, 2.7, 2.71, 2.72, 2.72, 2.73, 2.76, 2.77, 2.81, 3.09]}, "guest_Voronoi_volume_A3": 14.5, "largest_move_of_the_host_A": 0.07, "guest_Bader_charge_e": 1.38, "segregation_energy_eV": -0.34}}, {"form": "in place of Ru, 1.1 Å from the plane", "such_places_per_nm2": 4.51, "r²SCAN": {"site_without_the_guest": {"neighbours": "12 Ru at a mean 2.69 Å", "Voronoi_volume_A3": 13.8}, "guest_to_neighbours_A": {"Ru": [2.7, 2.7, 2.7, 2.72, 2.72, 2.72, 2.74, 2.74, 2.75, 2.75, 2.75, 2.75]}, "guest_Voronoi_volume_A3": 14.3, "largest_move_of_the_host_A": 0.05, "guest_Bader_charge_e": 1.36, "segregation_energy_eV": -0.32}}, {"form": "in place of Ru, 1.2 Å from the plane (the roomiest site)", "such_places_per_nm2": 13.54, "r²SCAN": {"site_without_the_guest": {"neighbours": "10 Ru at a mean 2.65 Å", "Voronoi_volume_A3": 14.1}, "guest_to_neighbours_A": {"Ru": [2.49, 2.63, 2.63, 2.67, 2.68, 2.76, 2.78, 2.8, 2.8, 2.81, 2.99]}, "guest_Voronoi_volume_A3": 14.7, "largest_move_of_the_host_A": 0.1, "guest_Bader_charge_e": 1.37, "segregation_energy_eV": -0.27}}, {"form": "in place of Ru, 3.3 Å from the plane", "such_places_per_nm2": 13.54, "r²SCAN": {"site_without_the_guest": {"neighbours": "12 Ru at a mean 2.66 Å", "Voronoi_volume_A3": 13.4}, "guest_to_neighbours_A": {"Ru": [2.62, 2.67, 2.69, 2.69, 2.71, 2.71, 2.71, 2.72, 2.72, 2.72, 2.73, 2.76]}, "guest_Voronoi_volume_A3": 14.0, "largest_move_of_the_host_A": 0.08, "guest_Bader_charge_e": 1.42, "segregation_energy_eV": -0.05}}, {"form": "in place of Ru, 3.3 Å from the plane (the tightest site)", "such_places_per_nm2": 4.51, "r²SCAN": {"site_without_the_guest": {"neighbours": "12 Ru at a mean 2.66 Å", "Voronoi_volume_A3": 13.3}, "guest_to_neighbours_A": {"Ru": [2.66, 2.66, 2.66, 2.67, 2.67, 2.67, 2.72, 2.72, 2.72, 2.73, 2.73, 2.73]}, "guest_Voronoi_volume_A3": 13.8, "largest_move_of_the_host_A": 0.05, "guest_Bader_charge_e": 1.41, "segregation_energy_eV": -0.02}}, {"form": "in place of Ru, 3.2 Å from the plane", "such_places_per_nm2": 13.54, "r²SCAN": {"site_without_the_guest": {"neighbours": "12 Ru at a mean 2.67 Å", "Voronoi_volume_A3": 13.4}, "guest_to_neighbours_A": {"Ru": [2.6, 2.64, 2.69, 2.69, 2.7, 2.71, 2.72, 2.72, 2.72, 2.73, 2.74, 2.76]}, "guest_Voronoi_volume_A3": 13.9, "largest_move_of_the_host_A": 0.1, "guest_Bader_charge_e": 1.41, "segregation_energy_eV": 0.03}}], "lowest_form": {"segregation_energy_eV": {"r²SCAN": -0.34, "PBEsol": -0.35, "RPBE": -0.31}, "agreement": "The methods agree on the sign. In r²SCAN, PBEsol and RPBE the boundary binds the guest. They span 0.04 eV, or 11% of the largest."}, "cohesion": {"method": "The cell is parted at the weakest cut that was found for the clean boundary (others may be as weak) by 13 Å of vacuum, with a dipole correction, and relaxed. The change in the work of separation is the guest's energy on the faces less that in its lowest form at the boundary (Rice and Wang's measure), so a positive one strengthens it and a negative one embrittles it. This is ideal brittle parting, with no plasticity, and it matters only as far as the guest gathers there. r²SCAN relaxed 2 of the potential's forms on the faces.", "lab_check": "This sort passed its lab check, of the sign of a guest's effect on cohesion in metals. Most of those measurements are loose, and the size of the change is unchecked.", "with_the_guest_in_its_lowest_form_on_or_just_under_either_face": {"form": "in place of Ru, 2.0 Å beneath the outermost plane of a face", "r²SCAN": {"site_without_the_guest": {"neighbours": "12 Ru at a mean 2.66 Å", "Voronoi_volume_A3": 13.2}, "guest_to_neighbours_A": {"Ru": [2.6, 2.6, 2.6, 2.71, 2.71, 2.72, 2.73, 2.73, 2.73, 2.73, 2.73, 2.73]}, "guest_Voronoi_volume_A3": 13.8, "largest_move_of_the_host_A": 0.07, "guest_Bader_charge_e": 1.46, "change_in_work_function_eV": -0.05, "segregation_energy_eV": -0.46}, "change_in_work_of_separation_eV_per_guest": {"r²SCAN": -0.12, "PBEsol": -0.06, "RPBE": -0.1}, "at_this_coverage": {"r²SCAN": {"J_m2": -0.01, "percent_of_the_clean_work": -0.3}}, "agreement": "The methods agree on the sign. In r²SCAN, PBEsol and RPBE it lowers the work of separation of the boundary. They span 0.06 eV, or 50% of the largest."}, "with_the_guest_left_where_that_cut_finds_it": {"form": "in place of Ru, in the outermost plane of a face", "r²SCAN": {"site_without_the_guest": {"neighbours": "9 Ru at a mean 2.66 Å"}, "guest_to_neighbours_A": {"Ru": [2.63, 2.63, 2.64, 2.76, 2.76, 2.76, 2.76, 2.76, 2.76]}, "largest_move_of_the_host_A": 0.07, "guest_Bader_charge_e": 1.22, "change_in_work_function_eV": -0.03, "segregation_energy_eV": -0.36}, "change_in_work_of_separation_eV_per_guest": {"r²SCAN": -0.02, "PBEsol": -0.08, "RPBE": 0.04}, "at_this_coverage": {"r²SCAN": {"J_m2": 0.0, "percent_of_the_clean_work": -0.1}}, "agreement": "In PBEsol it lowers the work of this parting, which isn't the easiest. In r²SCAN and RPBE the value is within 0.05 eV of zero. They span 0.12 eV, or 150% of the largest."}}, "structure": {"about": "The lowest form at the boundary, relaxed in r²SCAN, in Å, from the guest outwards. The boundary is normal to z.", "cell": [[12.392, 0.0, 0.0], [-6.196, 10.732, 0.0], [0.0, 0.0, 25.844]], "atoms": "Ta 0.00 0.00 0.00; Ru -1.27 -0.09 2.27; Ru 1.74 2.05 -0.08; Ru 1.45 0.49 -2.22; Ru -1.79 -2.02 -0.10; Ru -1.23 1.00 -2.20; Ru 1.50 0.46 2.22; Ru -0.31 -1.57 -2.20; Ru 2.67 -0.53 -0.05; Ru -1.00 2.57 -0.11; Ru -2.73 0.50 -0.01; Ru 0.92 -2.65 -0.10; Ru 0.53 -2.03 2.27; Ru -0.24 2.47 2.25; Ru 0.55 3.02 -2.17; Ru 2.33 -2.06 -2.17; Ru -2.98 -1.04 -2.17; Ru -2.14 -2.66 2.28; Ru -2.97 1.99 2.23; Ru 3.23 -1.58 2.25; Ru -0.03 -0.02 -4.29; Ru 2.33 3.03 2.25; Ru -0.03 0.96 4.34; Ru -3.87 -0.55 2.23; Ru 0.90 4.53 -0.11; Ru 3.21 2.54 -2.19; Ru 4.09 -0.01 -2.18; Ru 3.51 -3.09 -0.01; Ru -3.86 1.51 -2.19; Ru 4.42 1.58 -0.11; Ru -3.56 3.06 -0.09; Ru -2.11 -3.59 -2.18; Ru -2.11 3.58 -2.20; Ru 0.55 -4.13 -2.18; Ru -0.93 -1.59 4.36; Ru 4.06 0.92 2.26; Ru -0.99 -4.63 -0.11; Ru -4.49 -1.55 -0.08; Ru 1.75 -1.08 4.35; Ru 1.74 2.02 -4.31; Ru 2.62 -0.55 -4.32; Ru -0.92 2.53 -4.33; Ru -2.70 0.48 -4.31; Ru 0.86 -2.59 -4.32; Ru -1.81 -2.07 -4.33; Ru -2.69 0.46 4.39; Ru -0.26 -4.66 2.26; Ru 2.32 -4.12 2.23; Ru 2.62 1.49 4.35; Ru 5.24 -1.06 -0.12; Ru 3.52 4.07 -0.02; Ru -5.30 0.96 -0.12; Ru 1.72 -5.15 -0.08; Ru -3.57 -4.10 -0.08; Ru -2.14 4.49 2.26; Ru -1.78 5.16 -0.11; Ru -1.79 3.00 4.33; Ru 0.54 5.12 2.27; Ru 0.86 3.54 4.33; Ru 0.87 -3.61 4.34; Ru -3.58 -2.09 4.34; Ru 2.34 5.09 -2.18; Ru 4.98 -2.59 -2.18; Ru 3.20 -4.61 -2.18; Ru -5.64 -0.55 -2.19; Ru 4.40 -0.58 4.34; Ru -1.79 -4.16 4.34; Ru -5.65 1.55 2.26; Ru 0.86 4.56 -4.31; Ru 3.50 -3.09 -4.28; Ru 4.39 1.51 -4.32; Ru -2.96 -5.16 2.23; Ru -3.58 3.04 -4.31; Ru -4.45 -1.56 -4.30; Ru -0.93 -4.63 -4.32; Ru 3.51 -3.12 4.38; Ru 5.93 -1.09 2.27; Ru 4.98 -3.65 2.23; Ru -1.21 -0.05 6.47; Ru -4.75 4.04 2.17; Ru 1.45 0.46 6.45; Ru -4.75 4.06 -2.23; Ru -0.32 -1.57 -6.46; Ru -1.21 0.99 -6.47; Ru 1.44 0.48 -6.48; Ru -4.45 2.51 4.33; Ru 0.56 -2.09 6.48; Ru -5.33 -0.03 4.33; Ru 3.51 4.06 -4.29; Ru 5.27 -1.05 -4.32; Ru 3.52 4.04 4.38; Ru -1.80 5.09 -4.32; Ru 1.74 -5.14 -4.31; Ru -5.34 0.99 -4.32; Ru -0.32 2.51 6.47; Ru -3.58 -4.12 -4.31; Ru 0.55 3.03 -6.45; Ru 6.17 -3.61 -0.08; Ru -6.51 2.02 -2.19; Ru -6.22 3.54 -0.08; Ru 2.33 -2.07 -6.46; Ru -2.98 -1.05 -6.46; Ru -2.10 -2.61 6.48; Ru -2.98 2.00 6.46; Ru 3.21 -1.58 6.46; Ru 2.33 3.02 6.46; Ru -3.87 -0.56 6.46; Ru -3.58 5.06 4.33; Ru 4.10 -0.03 -6.46; Ru 3.21 2.53 -6.47; Ru -2.10 3.55 -6.46; Ru 0.56 -4.13 -6.46; Ru -3.87 1.50 -6.47; Ru -2.10 -3.61 -6.46; Ru 4.10 0.97 6.47; Ru -0.32 -4.65 6.47; Ru 6.17 -2.62 4.34; Ru 2.33 -4.14 6.46; Ru 5.89 -5.13 -2.18; Ru -2.10 4.54 6.47; Ru 0.56 5.07 6.47; Ru 6.16 -3.60 -4.30; Ru -6.23 3.55 -4.31; Ru -7.41 3.51 2.23; Ru 7.64 -3.12 2.17; Ru 7.64 -3.09 -2.22; Ru 2.33 5.08 -6.47; Ru 5.26 -5.16 4.33; Ru 4.98 -2.59 -6.47; Ru -7.12 2.00 4.34; Ru 3.21 -4.63 -6.47; Ru -0.03 -0.02 -8.58; Ru -5.64 -0.55 -6.46; Ru -0.03 0.98 8.62; Ru -5.64 1.49 6.47; Ru -2.98 -5.16 6.46; Ru -0.92 -1.58 8.61; Ru 5.88 -1.07 6.47; Ru -6.22 4.54 4.33; Ru 1.74 -1.06 8.62; Ru 4.99 -3.62 6.46; Ru -4.75 4.04 6.44; Ru -7.41 4.57 -2.18; Ru -2.69 0.48 -8.55; Ru 1.75 2.00 -8.59; Ru 2.61 -0.55 -8.59; Ru -0.94 2.52 -8.59; Ru -4.75 4.06 -6.49; Ru -1.79 -2.06 -8.59; Ru 0.86 -2.61 -8.59; Ru -2.69 0.47 8.64; Ru 2.62 1.49 8.62; Ru -1.80 3.02 8.61; Ru 0.86 3.54 8.61; Ru 0.86 -3.62 8.61; Ru -6.52 2.01 -6.46; Ru -3.57 -2.09 8.62; Ru 4.40 -0.56 8.61; Ru -1.80 -4.14 8.61; Ru 3.51 -3.10 -8.55; Ru 0.86 4.55 -8.59; Ru 4.40 1.52 -8.59; Ru -3.58 3.03 -8.59; Ru -4.45 -1.57 -8.59; Ru -0.94 -4.63 -8.59; Ru 3.51 -3.11 8.64; Ru -4.45 2.51 8.62; Ru 3.51 4.05 -8.55; Ru 5.26 -1.06 -8.59; Ru -5.34 -0.04 8.61; Ru 5.88 -5.14 -6.45; Ru -1.79 5.09 -8.59; Ru -5.33 0.97 -8.59; Ru 3.51 4.04 8.64; Ru 1.75 -5.15 -8.59; Ru 7.94 -4.64 4.33; Ru -3.58 -4.13 -8.59; Ru -7.41 3.53 6.46; Ru 7.64 -3.12 6.44; Ru 7.64 -3.10 -6.48; Ru -3.57 5.07 8.62; Ru -0.26 -1.56 -10.66; Ru -1.22 1.00 -10.69; Ru 1.44 0.47 10.70; Ru -1.21 -0.03 10.74; Ru -7.41 4.57 -6.47; Ru 1.44 0.47 -10.75; Ru 6.17 -2.60 8.62; Ru 0.55 -2.07 10.75; Ru -0.31 2.51 10.75; Ru 0.54 2.96 -10.66; Ru 2.32 -2.10 -10.69; Ru -2.96 -1.06 -10.69; Ru 6.17 -3.60 -8.59; Ru -6.23 3.55 -8.59; Ru -2.11 -2.61 10.75; Ru 3.21 -1.58 10.74; Ru -2.99 2.00 10.74; Ru 5.27 -5.16 8.61; Ru -7.12 2.00 8.61; Ru 2.34 3.02 10.74; Ru 4.05 0.02 -10.66; Ru -3.86 -0.56 10.75; Ru -2.14 -3.56 -10.66; Ru 3.23 2.52 -10.69; Ru -2.14 3.59 -10.66; Ru -3.87 1.48 -10.69; Ru 0.54 -4.19 -10.66; Ru 4.09 0.96 10.75; Ru -6.22 4.55 8.62; Ru -0.31 -4.64 10.75; Ru 2.34 -4.13 10.74; Ru -2.11 4.54 10.75; Ru 0.55 5.09 10.74; Ru 2.32 5.06 -10.69; Ru 4.97 -2.58 -10.69; Ru -5.66 -0.62 -10.66; Ru 3.23 -4.64 -10.69; Ru -5.65 1.51 10.75; Ru -2.99 -5.16 10.74; Ru 5.89 -1.06 10.75; Ru 4.98 -3.61 10.74; Ru -4.75 4.05 10.70; Ru -4.75 4.05 -10.75; Ru 7.94 -4.64 8.62; Ru -6.45 2.02 -10.66; Ru -0.02 1.00 12.84; Ru -0.99 -1.56 12.81; Ru 1.72 -1.06 12.84; Ru -2.69 0.47 12.90; Ru 2.63 1.48 12.84; Ru 5.94 -5.13 -10.66; Ru -1.78 2.96 12.81; Ru 0.90 -3.56 12.81; Ru 0.90 3.59 12.81; Ru -3.56 -2.10 12.84; Ru 7.64 -3.11 10.70; Ru -7.41 3.55 10.74; Ru 7.64 -3.10 -10.75; Ru 4.42 -0.62 12.81; Ru -1.78 -4.19 12.81; Ru 3.51 -3.10 12.90; Ru -7.42 4.58 -10.69; Ru -4.47 2.52 12.84; Ru -5.30 0.02 12.81; Ru 3.51 4.05 12.90; Ru -3.56 5.06 12.84; Ru 6.17 -2.58 12.84; Ru 5.21 -5.13 12.81; Ru -7.18 2.02 12.81; Ru -6.22 4.58 12.84; Ru 7.92 -4.64 12.84"}, "run_times": ["relaxations with the learned potential PET-MAD, which propose the guest's sites, 3 runs (96 to 252 atoms): 103 to 467 s each on 16 vCPUs (AMD EPYC).", "r²SCAN relaxation, 4 runs (96 to 97 atoms): 79 to 644 s each on 8 vCPUs (AMD EPYC).", "r²SCAN single point, with a search for lower electronic states, in the DFT code, 2 runs (96 atoms): 659 to 825 s each on 8 vCPUs (AMD EPYC).", "PBEsol stresses of the perfect crystal, for its lattice, in the DFT code (2 atoms): 13 s on 16 vCPUs (AMD EPYC).", "PBEsol single point, with a search for lower electronic states, in the DFT code, 2 runs (96 atoms): 295 to 528 s each on 8 vCPUs (AMD EPYC).", "RPBE stresses of the perfect crystal, for its lattice, in the DFT code (2 atoms): 13 s on 16 vCPUs (AMD EPYC).", "RPBE single point, with a search for lower electronic states, in the DFT code, 2 runs (96 atoms): 255 to 564 s each on 8 vCPUs (AMD EPYC).", "r²SCAN relaxation, 8 runs (252 atoms): 534 to 1,381 s each on 16 vCPUs (AMD EPYC, Intel Xeon).", "r²SCAN single point, with a search for lower electronic states, in the DFT code (252 atoms): 1,792 s on 32 vCPUs (AMD EPYC).", "r²SCAN single point, with a search for lower electronic states, in the DFT code, 9 runs (252 atoms): 80 to 135 s each on one H200.", "PBEsol single point, with a search for lower electronic states, in the DFT code, 5 runs (252 atoms): 41 to 59 s each on one H200.", "RPBE single point, with a search for lower electronic states, in the DFT code, 5 runs (252 atoms): 42 to 59 s each on one H200.", "r²SCAN relaxation, 4 runs (252 atoms): 26 to 32 s each on one H200."]}